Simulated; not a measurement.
{"formula": "Sr2TcO3N", "space_group": "Cmcm", "property": "magnetic ground state among collinear orders", "method": {"name": "r²SCAN", "program": "dft", "known_error": "On insulators without a U in our tests, it told rightly whether a magnet has a net moment or is an antiferromagnet in 124 of 135, missed measured ordered moments by 0.4 μB on average, and gave an order to 9 of 22 that really have none. Its competing phases and elements may have used any of our builds. Put on one zero, their energies agreed within 0.13 meV per atom in nine of ten, but about one magnetic run in fifty ended in another state."}, "notes": ["The moments are spins alone, and a site's is that within a sphere whose radius is about 0.4 of its atom's shortest bond. That holds only a third to three quarters of a 4d or 5d ion's spin.", "A label such as O1 counts that element's sites, in the structure's order."], "caution": "Some of these results are doubtful; see the notes after them.", "values": {"magnetic_order": "antiferromagnetic", "kind_of_order_is_decided_in_this_method": true, "net_moment_μB_per_formula_unit": 0.0, "site_moments_μB": {"Tc": [0.54, -0.54], "O1": [0.03, -0.03, 0.0], "O2": [0.06, -0.06], "N": [0.17, -0.17, 0.0]}, "list_of_orders": [{"order": "the ground state's order (spins opposed in half of the Tc–Tc pairs at 3.65 Å, half at 4.08 Å, all at 5.48 Å and half at 7.01 Å)", "energy_meV_per_magnetic_atom": -1.7}, {"order": "spins opposed in none of the Tc–Tc pairs at 3.65 Å, none at 4.08 Å, none at 5.48 Å and all at 7.01 Å (0.2 μB on Tc)", "energy_meV_per_magnetic_atom": -0.2}, {"order": "parallel spins (0.2 μB on Tc)", "energy_meV_per_magnetic_atom": 0}, {"order": "spins opposed in half of the Tc–Tc pairs at 3.65 Å, half at 4.08 Å, none at 5.48 Å and 1/4 at 7.01 Å (0.4 μB on Tc)", "energy_meV_per_magnetic_atom": 3.5}]}, "structure": {"cell": {"a": 12.795, "b": 5.509, "c": 5.484}, "sites": [["Sr", "8g", 0.1468, 0.2286, 0.25], ["Tc", "4c", 0, 0.7209, 0.25], ["O", "4a", 0, 0, 0], ["O", "8g", 0.1615, 0.7524, 0.25], ["N", "4b", 0, 0.5, 0]], "relaxed_in": "r²SCAN", "starting_structure": "a guess, made by putting other elements into another crystal's structure, and relaxing or resizing it with learned potentials"}, "ground_state": {"method": "r²SCAN", "program": "dft", "energy_above_hull_meV_per_atom": 0}, "notes_on_the_results": {"notes": ["By their coarse meshes of k-points, the list's energies can be several meV off.", "Spins are opposed in half of the Tc–Tc pairs at 3.67 Å and in half at 4.12 Å. The spins form alternating (111) layers, 3.7 Å apart. The pairs that O or N bridges at over 140° are Tc–N–Tc at 3.67 Å (180°), half opposed; and Tc–O–Tc at 4.12 Å (180°), half opposed.", "This is the lowest state found from ten collinear starts. The list's distances and energies, per Tc, are from rougher runs with fewer k-points, on the structure relaxed from parallel spins. With the two compared states relaxed and with the full k-points, this state lies 17.7 meV per Tc below parallel spins. The list leaves out further states, from +6.8 up.", "In its magnetic order, a distortion strains the crystal by up to 0.6%, which is averaged out in the structure that is given.", "Without a U, the gap in r²SCAN of a compound with moments on an open d shell can be several times too narrow."]}}